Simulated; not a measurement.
{"material": "R-3 Pd₂₀Te₇(01-12) on Fd-3m Ge(100)", "family": "metals on semiconductors and insulators", "design": {"substrate": "Ge", "film": "Pd20Te7", "fit": 1}, "method": "One abrupt interface between two stoichiometric slabs in vacuum, at 0 K, with the film strained to the substrate. Indices are on the axes of each space group's standard setting. Each crystal was relaxed beforehand in r²SCAN+rVV10 in VASP. The learned potential PET-MAD ranked its faces and endings, and with D3 chose the arrangement, and but for magnetic metals and some other magnets set the film's thinning and inner displacements and each slab's far face, which DFT holds as they are. r²SCAN+rVV10 in our DFT code (PAW, 480 eV, dipole correction) relaxed up to 6 Å on each side of the interface, and the same atoms of each slab alone, for up to three pairs of endings. The values are those of the pair with the highest work of separation less the cost of its two cuts, which is the potential's less what the bare slabs gain in DFT. Band edges are those of the unstrained bulk crystals in HSE06, plus any spin–orbit shift from r²SCAN in VASP, lined up by the atoms' potentials in each slab's middle, and followed to the interface along any field there.", "check_against_measurements": {"summary": "The barriers were compared with published measurements on 249 pairs, whatever face was measured and with a pair's two barriers related by its measured gap, and were 0.45 eV off for electrons and 0.53 for holes (root mean square), with the largest misses on wide gaps. Their differences between two substrates under one metal beat predicting none, though for electrons only narrowly without the gaps of over 5 eV, but those between two metals on one substrate didn't: they were 0.44 eV off against 0.38, though 70% of those measured at 0.2 eV or more had the right sign. The works were compared with those of 62 pairs, mostly from liquid drops on ceramics or glass and then raised by 28% (the median by which the solid metals' calculated surface energies exceed their liquids' measured surface tensions), and were 0.76 J/m² too high on average, most of all on nitrides, SiC and diamond, and their differences were worse than predicting none (1.04 against 0.54 J/m²). The dipole is unchecked. Where two metals' barriers were calculated to differ by 0.65 eV or more, the measured difference was typically a third of that, so a ranking of metals is the calculation's, and may not hold in real contacts. The 25 electron barriers that were calculated at 0.6 eV or less, with 1.5 eV or more for holes, were 0.5 eV too low on average. About a fifth of the library was added after this comparison: most of its magnets, ordered alloys and semimetals, every crystal of over 24 atoms, and those with Pr, Nd or a noble gas. Eleven electron barriers with those metals, seven of them Cr's, were then 0.77 eV off, or 0.43 without Cr on BN, which was 2.2 eV too low. Three more were stopped unfinished.", "properties": {"electron barrier": {"bar": "missed, with an error in a change of substrate of 0.63 eV, against a bar of 0.40 and 1.31 for predicting no change", "least_change_taken_as_resolved": "0.65 eV"}, "hole barrier": {"bar": "missed, with an error in a change of substrate of 0.80 eV, against a bar of 0.40 and 1.71 for predicting no change", "least_change_taken_as_resolved": "0.8 eV"}}, "failed": {"a barrier's change between two metals on one substrate": "an error of 0.44 eV, against a bar of 0.40 and 0.38 for predicting no change", "work of separation": "an error in a change of 1.04 J/m², against a bar of 0.45 and 0.54 for predicting no change"}}, "known_limit": "Against measurements of liquid metals on crystals with a gap, this method's works of separation did worse than predicting no change. They are those of ideal, clean faces, and can be many times the measured ones, above all on diamond, SiC and nitrides. Our DFT code often warns that a k-mesh, which is shifted off Γ, lacks the crystal's symmetry. For 107 bulk crystals with that warning, the HSE06 gaps were within 0.1 eV of VASP's. Its effect on the slabs is untested.", "warnings": ["Only those faces of Pd₂₀Te₇ that have small cells were tried, so it may have one of lower energy.", "Nothing tests how far the two crystals would react in time, or whether this interface could be grown. Other faces, endings or oxygen contents can give very different values."], "caution": "Some of these results are doubtful; see the notes after them.", "substrate": {"formula": "Ge", "space_group": "Fd-3m", "lattice_lengths_A": [5.658, 5.658, 5.658], "face": "(100)", "cells_in_the_ending": 1, "outer_planes_before_relaxing": "Ge, Ge at 1.4 Å, Ge at 2.8 Å", "hse06_gap_eV": 0.67, "r2scan_rvv10_gap_without_spin_orbit_coupling_eV": 0.44, "spin_orbit_coupling_included": true, "bare_ionisation_energy_eV": 4.56, "bare_electron_affinity_eV": 3.89}, "film": {"formula": "Pd20Te7", "space_group": "R-3", "lattice_lengths_A": [11.879, 11.879, 11.262], "face": "(01-12)", "cells_in_the_ending": 1, "outer_planes_before_relaxing": "Pd, PdTe at 0.6 Å, Pd₃Te at 1.1 Å, Pd₂ at 1.5 Å", "on_the_relaxed_bare_face": "each element's outermost atom lies at a depth of 0.0 Å for Pd and 0.2 Å for Te", "note": "The lattice lengths are the unstrained crystal's, and the bare levels the strained film's.", "bare_work_function_eV": 4.72}, "fit": "1 cell of Pd₂₀Te₇(01-12) on 6 of Ge(100), with [01-1-1] along [011], in 96.0 Å² and 189 atoms; the film is strained by +2.3% and +1.0% in the plane and −2.1% along its normal", "values": {"electron_barrier_eV": 0.66, "hole_barrier_eV": 0.01, "work_of_separation_J_per_m2": 1.97, "shortest_distance_across_A": 2.42, "interface_dipole_eV": 0.17}, "standard_errors": {"electron_barrier_eV": 0.2, "hole_barrier_eV": 0.2, "interface_dipole_eV": 0.2}, "definitions": {"electron_barrier_eV": "The substrate's conduction edge less the Fermi level.", "hole_barrier_eV": "The Fermi level less the substrate's valence edge.", "work_of_separation_J_per_m2": "The energy to part the interface into two relaxed slabs, with the film still strained.", "shortest_distance_across_A": "The shortest distance between an atom of the substrate and one of the film.", "interface_dipole_eV": "How far joining raises the film's levels against the substrate's, from where a common vacuum level puts them.", "standard_errors": "Rough allowances for tied endings, a field in a slab, charge in r²SCAN's bands or a semimetal's gap on the k-mesh. They aren't statistical, and leave out the method's own error."}, "search": ["the learned potential PET-MAD, with D3's dispersion, relaxed 30 placings of 3 pairs of endings, and has a work of separation of 2.00 J/m² for this one", "Ge ends, before relaxing and in one cell of its face, in Ge, Ge at 1.4 Å, Ge at 2.8 Å", "Pd₂₀Te₇ ends, before relaxing and in one cell of its face, in Pd, PdTe at 0.6 Å, Pd₃Te at 1.1 Å, Pd₂ at 1.5 Å", "the far face of Ge, away from the interface, is capped with hydrogen, which the count of atoms includes"], "other_endings": ["in the same DFT with Pd₂₀Te₇ ending in PdTe, Pd₃Te at 0.6 Å, Pd₂ at 1.1 Å, Pd₃Te at 1.5 Å, which ranks 0.08 J/m² behind: electron barrier 0.73 eV, hole barrier −0.06 eV, dipole +0.17 eV and work of separation 1.83 J/m², with a bare work function of 4.79 eV for Pd₂₀Te₇ and Pd–Ge nearest across (its joined cell's furthest atom, of Pd, moved 0.92 Å; less sure, for charge in r²SCAN's own bands, a negative barrier and a rearranged bare slab)", "in the same DFT with Pd₂₀Te₇ ending in PdTe, Pd₂Te at 0.3 Å, Pd₂ at 0.8 Å, Pd₃Te at 1.2 Å, which ranks 0.29 J/m² behind: electron barrier 0.72 eV, hole barrier −0.04 eV, dipole +0.20 eV and work of separation 1.70 J/m², with a bare work function of 4.80 eV for Pd₂₀Te₇ and Pd–Ge nearest across (its joined cell's furthest atom, of Ge, moved 0.88 Å; less sure, for charge in r²SCAN's own bands, a negative barrier and a rearranged bare slab)"], "bonding": "shortest distance across 2.42 Å (Pd–Ge, the film's atom first); contacts within 1.17 times their covalent radii and 0.7 Å of both atoms' shortest: Pd–Ge 22.9 per nm² at 2.42–2.99 Å, Te–Ge 2.1 per nm² at 2.65–2.93 Å", "structure": {"cell_A": [[8.002, 0.0, 0.0], [0.0, 12.002, 0.0], [0.0, 0.0, 50.4]], "symbols": "Ge Ge Ge Ge Ge Ge Ge Ge Ge Ge Ge Ge Ge Ge Ge Ge H H Ge Ge Ge Ge Ge Ge Ge Ge Ge Ge Ge Ge Ge Ge Ge Ge H H Ge Ge Ge Ge Ge Ge Ge Ge Ge Ge Ge Ge Ge Ge Ge Ge H H Ge Ge Ge Ge Ge Ge Ge Ge Ge Ge Ge Ge Ge Ge Ge Ge H H Ge Ge Ge Ge Ge Ge Ge Ge Ge Ge Ge Ge Ge Ge Ge Ge H H Ge Ge Ge Ge Ge Ge Ge Ge Ge Ge Ge Ge Ge Ge Ge Ge H H Te Pd Te Pd Pd Pd Pd Te Pd Pd Pd Pd Te Pd Pd Pd Pd Te Pd Pd Pd Pd Te Pd Te Pd Pd Te Pd Te Pd Pd Pd Pd Te Pd Pd Pd Pd Te Pd Pd Pd Pd Te Pd Pd Pd Pd Te Pd Te Pd Pd Te Pd Te Pd Pd Pd Pd Te Pd Pd Pd Pd Te Pd Pd Pd Pd Te Pd Pd Pd Pd Te Pd Te Pd Pd", "substrate_atoms": 108, "positions_from_the_learned_potential_A": [[0.01, 2.01, 7.67], [0.0, 0.01, 9.05], [2.0, 0.0, 10.46], [2.0, 2.0, 11.88], [-0.0, 2.0, 13.29], [-0.0, 4.0, 14.71], [2.0, 4.0, 16.12], [2.0, 2.0, 17.54], [0.0, 2.0, 18.95], [0.0, 0.0, 20.37], [2.0, -0.0, 21.78], [2.0, 2.0, 23.19], [7.99, 2.0, 24.58], [7.92, 0.05, 26.03], [1.9, 11.9, 27.41], [2.51, 1.97, 28.6], [1.19, 2.02, 6.72], [6.81, 2.01, 6.73], [0.01, 6.01, 7.67], [0.0, 4.01, 9.05], [2.0, 4.01, 10.46], [2.0, 6.01, 11.88], [-0.0, 6.0, 13.29], [-0.0, 8.0, 14.71], [2.0, 8.0, 16.12], [2.0, 6.0, 17.54], [0.0, 6.0, 18.95], [-0.0, 4.0, 20.37], [2.0, 4.0, 21.78], [2.0, 6.0, 23.19], [0.0, 5.97, 24.6], [7.98, 3.95, 26.02], [2.0, 4.02, 27.41], [1.46, 5.97, 28.81], [1.19, 6.02, 6.72], [6.81, 6.01, 6.73], [0.01, 10.01, 7.67], [0.0, 8.01, 9.05], [2.0, 8.01, 10.46], [2.0, 10.01, 11.88], [-0.0, 10.0, 13.29], [-0.0, 12.0, 14.71], [2.0, 12.0, 16.12], [2.0, 10.0, 17.54], [0.0, 10.0, 18.95], [-0.0, 8.0, 20.37], [2.0, 8.0, 21.78], [2.0, 10.0, 23.19], [8.0, 10.05, 24.59], [0.05, 8.02, 25.93], [1.97, 8.0, 27.5], [1.05, 10.03, 28.83], [1.19, 10.02, 6.72], [6.81, 10.01, 6.73], [4.01, 2.01, 7.67], [4.0, 0.01, 9.05], [6.0, 0.0, 10.46], [6.0, 2.0, 11.88], [4.0, 2.0, 13.29], [4.0, 4.0, 14.71], [6.0, 4.0, 16.12], [6.0, 2.0, 17.54], [4.0, 2.0, 18.95], [4.0, -0.0, 20.37], [6.0, -0.0, 21.78], [6.0, 2.0, 23.19], [4.0, 1.95, 24.67], [4.06, 11.95, 26.2], [6.07, 0.11, 27.7], [5.97, 2.28, 29.38], [5.2, 2.02, 6.72], [2.81, 2.01, 6.73], [4.01, 6.01, 7.67], [4.0, 4.01, 9.05], [6.0, 4.01, 10.46], [6.0, 6.01, 11.88], [4.0, 6.0, 13.29], [4.0, 8.0, 14.71], [6.0, 8.0, 16.12], [6.0, 6.0, 17.54], [4.0, 6.0, 18.95], [4.0, 4.0, 20.37], [6.0, 4.0, 21.78], [6.0, 6.0, 23.19], [4.0, 6.02, 24.61], [4.01, 4.02, 26.02], [5.99, 3.9, 27.48], [6.31, 6.02, 28.66], [5.2, 6.02, 6.72], [2.81, 6.01, 6.73], [4.01, 10.01, 7.67], [4.0, 8.01, 9.05], [6.0, 8.01, 10.46], [6.0, 10.01, 11.88], [4.0, 10.0, 13.29], [4.0, 12.0, 14.71], [6.0, 12.0, 16.12], [6.0, 10.0, 17.54], [4.0, 10.0, 18.95], [4.0, 8.0, 20.37], [6.0, 8.0, 21.78], [6.0, 10.0, 23.19], [4.01, 10.01, 24.64], [3.96, 8.01, 26.05], [6.05, 8.03, 27.3], [6.58, 9.84, 28.87], [5.2, 10.02, 6.72], [2.81, 10.01, 6.73], [2.29, 8.54, 43.68], [7.77, 9.78, 43.16], [3.78, 4.11, 43.33], [4.83, 9.33, 43.06], [1.22, 3.25, 43.08], [3.32, 1.49, 42.91], [0.99, 6.18, 42.71], [5.34, 11.87, 42.91], [6.25, 4.96, 42.44], [7.88, 0.5, 42.34], [3.86, 6.69, 42.45], [2.52, 10.86, 42.3], [6.62, 7.53, 42.22], [2.52, 4.36, 40.95], [1.13, 8.5, 41.18], [4.93, 2.87, 41.13], [6.45, 10.49, 40.82], [7.57, 3.06, 41.17], [3.88, 8.94, 40.57], [1.79, 1.55, 40.69], [4.27, 0.18, 40.41], [7.93, 5.54, 40.17], [1.0, 11.0, 40.21], [4.96, 5.61, 40.06], [2.5, 6.71, 39.83], [7.02, 1.0, 39.57], [6.82, 8.06, 39.57], [3.47, 2.55, 38.92], [0.92, 3.46, 38.61], [4.98, 10.16, 38.58], [6.03, 3.39, 38.56], [1.8, 8.98, 38.51], [4.32, 7.58, 38.13], [1.96, 0.31, 38.12], [6.45, 5.96, 37.84], [7.51, 10.84, 37.85], [1.18, 6.18, 37.65], [4.88, 0.68, 37.62], [3.84, 4.8, 37.46], [7.6, 1.58, 36.98], [3.37, 10.36, 36.5], [2.33, 2.49, 36.34], [6.02, 8.97, 36.32], [7.69, 4.32, 36.11], [0.76, 9.2, 36.12], [5.24, 2.85, 35.84], [2.88, 7.58, 35.84], [5.41, 6.19, 35.45], [1.17, 11.77, 35.4], [2.22, 5.0, 35.39], [6.28, 11.69, 35.35], [3.71, 0.63, 35.0], [0.14, 6.91, 34.96], [0.02, 2.14, 34.31], [4.72, 8.38, 34.07], [2.22, 9.56, 33.85], [6.1, 4.11, 33.71], [7.22, 9.41, 33.77], [2.75, 2.86, 33.65], [5.24, 1.68, 33.01], [3.81, 5.52, 33.34], [7.45, 11.97, 32.85], [0.6, 4.76, 33.15], [2.17, 0.17, 32.69], [6.42, 6.65, 32.61], [4.75, 10.89, 33.15], [0.94, 7.66, 32.46], [5.12, 4.06, 31.21], [2.6, 8.49, 30.01], [7.44, 2.26, 31.35], [0.51, 10.08, 31.33], [1.88, 3.19, 31.26], [5.75, 9.13, 31.11], [3.92, 1.6, 30.52], [6.25, 11.89, 30.31], [2.25, 5.79, 31.08], [3.6, 10.89, 30.8], [7.71, 4.82, 30.29], [4.63, 6.7, 30.59], [1.15, 0.43, 29.91], [7.85, 7.57, 30.04]], "relaxed_positions_A": [[0.01, 2.01, 7.67], [0.0, 0.01, 9.05], [2.0, 0.0, 10.46], [2.0, 2.0, 11.88], [0.0, 2.0, 13.29], [0.0, 4.0, 14.71], [2.0, 4.0, 16.12], [2.0, 2.0, 17.54], [0.0, 2.0, 18.95], [0.0, 0.0, 20.37], [2.0, 0.0, 21.78], [2.0, 2.0, 23.19], [8.0, 2.0, 24.59], [7.9, 0.05, 26.05], [1.87, 11.95, 27.47], [2.66, 2.01, 28.61], [1.19, 2.02, 6.72], [6.81, 2.01, 6.73], [0.01, 6.01, 7.67], [0.0, 4.01, 9.05], [2.0, 4.01, 10.46], [2.0, 6.01, 11.88], [0.0, 6.0, 13.29], [0.0, 8.0, 14.71], [2.0, 8.0, 16.12], [2.0, 6.0, 17.54], [0.0, 6.0, 18.95], [0.0, 4.0, 20.37], [2.0, 4.0, 21.78], [2.0, 6.0, 23.19], [0.01, 5.97, 24.61], [8.0, 3.95, 26.03], [2.02, 4.04, 27.44], [1.42, 6.0, 28.82], [1.19, 6.02, 6.72], [6.81, 6.01, 6.73], [0.01, 10.01, 7.67], [0.0, 8.01, 9.05], [2.0, 8.01, 10.46], [2.0, 10.01, 11.88], [0.0, 10.0, 13.29], [0.0, 12.0, 14.71], [2.0, 12.0, 16.12], [2.0, 10.0, 17.54], [0.0, 10.0, 18.95], [0.0, 8.0, 20.37], [2.0, 8.0, 21.78], [2.0, 10.0, 23.19], [8.0, 10.06, 24.6], [0.05, 8.02, 25.93], [1.99, 8.01, 27.47], [1.06, 9.99, 28.83], [1.19, 10.02, 6.72], [6.81, 10.01, 6.73], [4.01, 2.01, 7.67], [4.0, 0.01, 9.05], [6.0, 0.0, 10.46], [6.0, 2.0, 11.88], [4.0, 2.0, 13.29], [4.0, 4.0, 14.71], [6.0, 4.0, 16.12], [6.0, 2.0, 17.54], [4.0, 2.0, 18.95], [4.0, 0.0, 20.37], [6.0, 0.0, 21.78], [6.0, 2.0, 23.19], [4.0, 1.95, 24.68], [4.04, 11.96, 26.23], [6.06, 0.11, 27.72], [5.99, 2.26, 29.33], [5.2, 2.02, 6.72], [2.81, 2.01, 6.73], [4.01, 6.01, 7.67], [4.0, 4.01, 9.05], [6.0, 4.01, 10.46], [6.0, 6.01, 11.88], [4.0, 6.0, 13.29], [4.0, 8.0, 14.71], [6.0, 8.0, 16.12], [6.0, 6.0, 17.54], [4.0, 6.0, 18.95], [4.0, 4.0, 20.37], [6.0, 4.0, 21.78], [6.0, 6.0, 23.19], [4.01, 6.01, 24.6], [4.01, 4.02, 26.01], [6.0, 3.93, 27.48], [6.33, 6.05, 28.64], [5.2, 6.02, 6.72], [2.81, 6.01, 6.73], [4.01, 10.01, 7.67], [4.0, 8.01, 9.05], [6.0, 8.01, 10.46], [6.0, 10.01, 11.88], [4.0, 10.0, 13.29], [4.0, 12.0, 14.71], [6.0, 12.0, 16.12], [6.0, 10.0, 17.54], [4.0, 10.0, 18.95], [4.0, 8.0, 20.37], [6.0, 8.0, 21.78], [6.0, 10.0, 23.19], [4.0, 10.04, 24.63], [3.96, 8.02, 26.0], [6.04, 8.04, 27.28], [6.59, 9.83, 28.85], [5.2, 10.02, 6.72], [2.81, 10.01, 6.73], [2.26, 8.55, 43.67], [7.75, 9.79, 43.15], [3.76, 4.12, 43.32], [4.81, 9.33, 43.05], [1.19, 3.25, 43.07], [3.3, 1.5, 42.9], [0.97, 6.18, 42.7], [5.32, 11.87, 42.9], [6.23, 4.97, 42.43], [7.86, 0.5, 42.33], [3.84, 6.7, 42.44], [2.5, 10.87, 42.29], [6.6, 7.54, 42.21], [2.49, 4.37, 40.94], [1.1, 8.51, 41.17], [4.91, 2.88, 41.12], [6.43, 10.5, 40.81], [7.55, 3.07, 41.16], [3.86, 8.95, 40.56], [1.76, 1.56, 40.68], [4.24, 0.18, 40.4], [7.91, 5.55, 40.16], [0.98, 11.01, 40.2], [4.94, 5.61, 40.05], [2.48, 6.71, 39.82], [7.0, 1.01, 39.56], [6.8, 8.07, 39.56], [3.45, 2.55, 38.91], [0.89, 3.47, 38.6], [4.96, 10.17, 38.57], [6.0, 3.4, 38.55], [1.77, 8.98, 38.5], [4.3, 7.58, 38.12], [1.94, 0.32, 38.11], [6.43, 5.97, 37.83], [7.49, 10.85, 37.84], [1.16, 6.19, 37.64], [4.85, 0.68, 37.61], [3.81, 4.81, 37.45], [7.58, 1.58, 36.97], [3.35, 10.37, 36.49], [2.3, 2.49, 36.33], [6.0, 8.98, 36.31], [7.67, 4.33, 36.1], [0.73, 9.21, 36.11], [5.22, 2.86, 35.83], [2.86, 7.59, 35.83], [5.39, 6.2, 35.44], [1.15, 11.78, 35.39], [2.2, 5.01, 35.38], [6.26, 11.7, 35.34], [3.68, 0.63, 35.01], [0.1, 6.9, 34.97], [0.0, 2.14, 34.3], [4.72, 8.38, 34.06], [2.23, 9.6, 33.83], [6.1, 4.13, 33.73], [7.23, 9.39, 33.76], [2.73, 2.88, 33.61], [5.23, 1.69, 33.08], [3.79, 5.57, 33.33], [7.49, 11.95, 32.86], [0.58, 4.72, 33.12], [2.23, 0.21, 32.67], [6.41, 6.65, 32.6], [4.8, 10.9, 33.12], [0.98, 7.63, 32.51], [5.06, 4.06, 31.27], [2.66, 8.45, 29.98], [7.37, 2.3, 31.39], [0.6, 10.07, 31.32], [1.86, 3.11, 31.2], [5.73, 9.1, 31.07], [4.0, 1.56, 30.59], [6.35, 11.85, 30.35], [2.24, 5.74, 31.08], [3.63, 10.85, 30.78], [7.68, 4.83, 30.31], [4.63, 6.64, 30.58], [1.2, 0.49, 29.95], [7.87, 7.56, 30.08]], "largest_force_eV_per_A": 0.059}, "notes_on_the_results": {"warnings": ["The Fermi level has reached r²SCAN's own valence band, whose carriers hold it back, so the barriers are less sure. The edges are read just behind the relaxed atoms.", "The joined cell has rearranged, moving an atom of Pd in Pd₂₀Te₇ by 1.8 Å, and another search could end elsewhere.", "Alone, the slab of Ge has rearranged, moving an atom of Ge by 1.2 Å, much as in the joined cell. Its bare levels are that slab's, and the work is measured against it.", "Alone, the slab of Pd₂₀Te₇ has rearranged, moving an atom of Pd by 1.3 Å, much as in the joined cell. Its bare levels are that slab's, and the work is measured against it."]}, "run_times": ["structure search with the learned potential PET-MAD and D3 (189 atoms): 522 s on 16 vCPUs (AMD EPYC).", "r²SCAN+rVV10 potentials and edges of a bulk crystal in our DFT code (2 atoms): 3 s on 16 vCPUs (AMD EPYC).", "HSE06 band edges of a bulk crystal in our DFT code (2 atoms): 4 s on 16 vCPUs (AMD EPYC).", "r²SCAN+rVV10 relaxation of a slab in our DFT code, 7 runs (81 to 189 atoms): 225 to 1,325 s each on 16 vCPUs (Intel Xeon).", "r²SCAN+rVV10 single point of a slab in our DFT code, 3 runs (189 atoms): 702 to 1,389 s each on 60 vCPUs (Intel Xeon).", "r²SCAN+rVV10 single point of a slab in our DFT code, 4 runs (81 to 108 atoms): 270 to 442 s each on 16 vCPUs (Intel Xeon)."]}